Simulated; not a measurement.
{"series": "Wet etching by water, helped by H₂PO₄⁻, with 3 further water molecules: Si–OSi(OH)₃, with OH or CH₃ on the centre", "what_changes": "the number of CH₃ groups on the centre", "about": "These values are gathered from the members' own records, and the series may have further members that aren't given here. A pair of members is compared in the methods that have both. The methods disagree on it if two put it in opposite orders, each by more than any stated margin, and it's otherwise too close to tell if one is within that margin. Signs are counted likewise. A percentage is null where the mean size is within the margin. Agreement between methods doesn't show that they're right.", "quantities": [{"quantity": "the free-energy barrier at 25 °C, in kJ/mol, as the largest rise from the separate reactants, their complex or an intermediate", "methods_and_checks": ["Each cluster is a free molecule, whose name gives the bond that breaks after a dash, or as atoms 1 and 2 of its SMILES, and one step's rate isn't a film's etch rate. The functionals' values are def2-TZVPD single points by PySCF 2.15.1, in SMD water unless another continuum is named, on B3LYP-D4's structures, which a learned potential proposed, and with B3LYP-D4's vibrations. Any CCSD(T) is Psi4 1.11's DLPNO, with MP2's correction to the basis limit and ωB97M-V's solvation. The separate reactants are the cluster alone, and the etchant with its waters, each at 1 mol/L but for water, which is pure. Every method's barrier is along the path whose top is the lowest found by ωB97M-V, though it may start from a minimum beside that path, and every method's highest free energy is on that same path, which needn't be the lowest by the other methods. These calculations missed their check against measurements. ωB97M-V's barriers are 13 kJ/mol (17%) off on average for molecules in water, and order 49 of 53 clearly different pairs rightly, but its differences are about as far off as the measured ones are large. Against films' etch rates it's 27 kJ/mol (30%) off for Si, Ge and their compounds, and 44 (54%) too low for metals' oxides. It orders only 24 of 35 clear pairs of films rightly, and wrongly makes nitride faster than silica in dilute HF, and Ge slower than Si in H₂O₂.", "Water's own path also runs in such a bath, so a barrier above water's doesn't mean that this etchant slows the step."], "members": [{"member": "Si(OH)₃–OSi(OH)₃", "note": "Associative.", "ωB97M-V": 66.7, "PBE0-D3(BJ)": 71.9, "r²SCAN-D4": 68.8, "LC-ωPBE-D3(BJ)": 64.6, "ωB97M-V in C-PCM": 69.9}, {"member": "Si(CH₃)₃–OSi(OH)₃", "note": "Direct.", "ωB97M-V": 107.5, "PBE0-D3(BJ)": 111.9, "r²SCAN-D4": 109.1, "LC-ωPBE-D3(BJ)": 106.3, "ωB97M-V in C-PCM": 120.8}], "agreement": {"margin": 4.0, "all methods": {"on_each_member's_sign": {"agree": 2, "disagree": 0}, "on_each_pair's_order": {"agree": 1, "disagree": 0}}, "PBE0-D3(BJ) against ωB97M-V": {"on_each_member's_sign": {"agree": 2, "disagree": 0}, "on_each_pair's_order": {"agree": 1, "disagree": 0}, "mean_difference": 4.8, "mean_absolute_difference_as_percent_of_the_mean_size": 5.5, "mean_absolute_difference_in_changes_between_members_as_percent_of_their_mean_size": 2.0}, "r²SCAN-D4 against ωB97M-V": {"on_each_member's_sign": {"agree": 2, "disagree": 0}, "on_each_pair's_order": {"agree": 1, "disagree": 0}, "mean_difference": 1.85, "mean_absolute_difference_as_percent_of_the_mean_size": 2.1, "mean_absolute_difference_in_changes_between_members_as_percent_of_their_mean_size": 1.2}, "LC-ωPBE-D3(BJ) against ωB97M-V": {"on_each_member's_sign": {"agree": 2, "disagree": 0}, "on_each_pair's_order": {"agree": 1, "disagree": 0}, "mean_difference": -1.65, "mean_absolute_difference_as_percent_of_the_mean_size": 1.9, "mean_absolute_difference_in_changes_between_members_as_percent_of_their_mean_size": 2.2}, "ωB97M-V in C-PCM against ωB97M-V": {"on_each_member's_sign": {"agree": 2, "disagree": 0}, "on_each_pair's_order": {"agree": 1, "disagree": 0}, "mean_difference": 8.25, "mean_absolute_difference_as_percent_of_the_mean_size": 9.5, "mean_absolute_difference_in_changes_between_members_as_percent_of_their_mean_size": 24.8}}}, {"quantity": "the path's highest free energy above the separate reactants at 25 °C, in kJ/mol", "methods_and_checks": ["Each cluster is a free molecule, whose name gives the bond that breaks after a dash, or as atoms 1 and 2 of its SMILES, and one step's rate isn't a film's etch rate. The functionals' values are def2-TZVPD single points by PySCF 2.15.1, in SMD water unless another continuum is named, on B3LYP-D4's structures, which a learned potential proposed, and with B3LYP-D4's vibrations. Any CCSD(T) is Psi4 1.11's DLPNO, with MP2's correction to the basis limit and ωB97M-V's solvation. The separate reactants are the cluster alone, and the etchant with its waters, each at 1 mol/L but for water, which is pure. Every method's barrier is along the path whose top is the lowest found by ωB97M-V, though it may start from a minimum beside that path, and every method's highest free energy is on that same path, which needn't be the lowest by the other methods. These calculations missed their check against measurements. ωB97M-V's barriers are 13 kJ/mol (17%) off on average for molecules in water, and order 49 of 53 clearly different pairs rightly, but its differences are about as far off as the measured ones are large. Against films' etch rates it's 27 kJ/mol (30%) off for Si, Ge and their compounds, and 44 (54%) too low for metals' oxides. It orders only 24 of 35 clear pairs of films rightly, and wrongly makes nitride faster than silica in dilute HF, and Ge slower than Si in H₂O₂.", "Water's own path also runs in such a bath, so a barrier above water's doesn't mean that this etchant slows the step."], "members": [{"member": "Si(OH)₃–OSi(OH)₃", "ωB97M-V": 52.2, "PBE0-D3(BJ)": 46.6, "r²SCAN-D4": 41.2, "LC-ωPBE-D3(BJ)": 49.3, "ωB97M-V in C-PCM": 44.6}, {"member": "Si(CH₃)₃–OSi(OH)₃", "ωB97M-V": 107.5, "PBE0-D3(BJ)": 106.4, "r²SCAN-D4": 103.5, "LC-ωPBE-D3(BJ)": 105.9, "ωB97M-V in C-PCM": 120.8}], "agreement": {"margin": 4.0, "all methods": {"on_each_member's_sign": {"agree": 2, "disagree": 0}, "on_each_pair's_order": {"agree": 1, "disagree": 0}}, "PBE0-D3(BJ) against ωB97M-V": {"on_each_member's_sign": {"agree": 2, "disagree": 0}, "on_each_pair's_order": {"agree": 1, "disagree": 0}, "mean_difference": -3.35, "mean_absolute_difference_as_percent_of_the_mean_size": 4.2, "mean_absolute_difference_in_changes_between_members_as_percent_of_their_mean_size": 8.1}, "r²SCAN-D4 against ωB97M-V": {"on_each_member's_sign": {"agree": 2, "disagree": 0}, "on_each_pair's_order": {"agree": 1, "disagree": 0}, "mean_difference": -7.5, "mean_absolute_difference_as_percent_of_the_mean_size": 9.4, "mean_absolute_difference_in_changes_between_members_as_percent_of_their_mean_size": 12.7}, "LC-ωPBE-D3(BJ) against ωB97M-V": {"on_each_member's_sign": {"agree": 2, "disagree": 0}, "on_each_pair's_order": {"agree": 1, "disagree": 0}, "mean_difference": -2.25, "mean_absolute_difference_as_percent_of_the_mean_size": 2.8, "mean_absolute_difference_in_changes_between_members_as_percent_of_their_mean_size": 2.4}, "ωB97M-V in C-PCM against ωB97M-V": {"on_each_member's_sign": {"agree": 2, "disagree": 0}, "on_each_pair's_order": {"agree": 1, "disagree": 0}, "mean_difference": 2.85, "mean_absolute_difference_as_percent_of_the_mean_size": 13.1, "mean_absolute_difference_in_changes_between_members_as_percent_of_their_mean_size": 37.8}}}]}